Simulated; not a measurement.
{"material": "Fm-3m TiC(100) on Pa-3 MgSe₂(100)", "family": "metals on semiconductors and insulators", "design": {"substrate": "MgSe2", "film": "TiC", "fit": 1}, "method": "One abrupt interface between two stoichiometric slabs in vacuum, at 0 K, with the film strained to the substrate. Indices are on the axes of each space group's standard setting. Each crystal was relaxed beforehand in r²SCAN+rVV10 in VASP. The learned potential PET-MAD ranked its faces and endings, and with D3 chose the arrangement, and but for magnetic metals and some other magnets set the film's thinning and inner displacements and each slab's far face, which DFT holds as they are. r²SCAN+rVV10 in our DFT code (PAW, 480 eV, dipole correction) relaxed up to 6 Å on each side of the interface, and the same atoms of each slab alone, for up to three pairs of endings. The values are those of the pair with the highest work of separation less the cost of its two cuts, which is the potential's less what the bare slabs gain in DFT. Band edges are those of the unstrained bulk crystals in HSE06, plus any spin–orbit shift from r²SCAN in VASP, lined up by the atoms' potentials in each slab's middle, and followed to the interface along any field there.", "check_against_measurements": {"summary": "The barriers were compared with published measurements on 249 pairs, whatever face was measured and with a pair's two barriers related by its measured gap, and were 0.45 eV off for electrons and 0.53 for holes (root mean square), with the largest misses on wide gaps. Their differences between two substrates under one metal beat predicting none, though for electrons only narrowly without the gaps of over 5 eV, but those between two metals on one substrate didn't: they were 0.44 eV off against 0.38, though 70% of those measured at 0.2 eV or more had the right sign. The works were compared with those of 62 pairs, mostly from liquid drops on ceramics or glass and then raised by 28% (the median by which the solid metals' calculated surface energies exceed their liquids' measured surface tensions), and were 0.76 J/m² too high on average, most of all on nitrides, SiC and diamond, and their differences were worse than predicting none (1.04 against 0.54 J/m²). The dipole is unchecked. Where two metals' barriers were calculated to differ by 0.65 eV or more, the measured difference was typically a third of that, so a ranking of metals is the calculation's, and may not hold in real contacts. The 25 electron barriers that were calculated at 0.6 eV or less, with 1.5 eV or more for holes, were 0.5 eV too low on average. About a fifth of the library was added after this comparison: most of its magnets, ordered alloys and semimetals, every crystal of over 24 atoms, and those with Pr, Nd or a noble gas. Eleven electron barriers with those metals, seven of them Cr's, were then 0.77 eV off, or 0.43 without Cr on BN, which was 2.2 eV too low. Three more were stopped unfinished.", "properties": {"electron barrier": {"bar": "missed, with an error in a change of substrate of 0.63 eV, against a bar of 0.40 and 1.31 for predicting no change", "least_change_taken_as_resolved": "0.65 eV"}, "hole barrier": {"bar": "missed, with an error in a change of substrate of 0.80 eV, against a bar of 0.40 and 1.71 for predicting no change", "least_change_taken_as_resolved": "0.8 eV"}}, "failed": {"a barrier's change between two metals on one substrate": "an error of 0.44 eV, against a bar of 0.40 and 0.38 for predicting no change", "work of separation": "an error in a change of 1.04 J/m², against a bar of 0.45 and 0.54 for predicting no change"}}, "warnings": ["Nothing tests how far the two crystals would react in time, or whether this interface could be grown. Other faces, endings or oxygen contents can give very different values."], "caution": "Some of these results are doubtful; see the notes after them.", "substrate": {"formula": "MgSe2", "space_group": "Pa-3", "lattice_lengths_A": [6.441, 6.441, 6.441], "face": "(100)", "cells_in_the_ending": 1, "outer_planes_before_relaxing": "Se₂, Mg₂ at 0.7 Å, Se₂ at 1.4 Å", "on_the_relaxed_bare_face": "each element's outermost atom lies at a depth of 0.0 Å for Se and 0.9 Å for Mg", "hse06_gap_eV": 2.67, "r2scan_rvv10_gap_without_spin_orbit_coupling_eV": 2.09, "spin_orbit_coupling_included": true, "bare_ionisation_energy_eV": 5.95, "bare_electron_affinity_eV": 3.29}, "film": {"formula": "TiC", "space_group": "Fm-3m", "lattice_lengths_A": [4.326, 4.326, 4.326], "face": "(100)", "cells_in_the_ending": 1, "outer_planes_before_relaxing": "TiC, TiC at 2.2 Å", "on_the_relaxed_bare_face": "each element's outermost atom lies at a depth of 0.0 Å for C and 0.1 Å for Ti", "note": "The lattice lengths are the unstrained crystal's, and the bare levels the strained film's.", "bare_work_function_eV": 4.55}, "fit": "9 cells of TiC(100) on 2 of MgSe₂(100), with [01-1] along [011], in 83.0 Å² and 180 atoms; the film is strained by −0.7% and −0.7% in the plane and +0.6% along its normal", "values": {"electron_barrier_eV": 1.93, "hole_barrier_eV": 0.73, "work_of_separation_J_per_m2": 0.6, "shortest_distance_across_A": 2.08, "interface_dipole_eV": -0.67}, "standard_errors": {}, "definitions": {"electron_barrier_eV": "The substrate's conduction edge less the Fermi level.", "hole_barrier_eV": "The Fermi level less the substrate's valence edge.", "work_of_separation_J_per_m2": "The energy to part the interface into two relaxed slabs, with the film still strained.", "shortest_distance_across_A": "The shortest distance between an atom of the substrate and one of the film.", "interface_dipole_eV": "How far joining raises the film's levels against the substrate's, from where a common vacuum level puts them."}, "search": ["the learned potential PET-MAD, with D3's dispersion, relaxed 32 placings, and has a work of separation of 0.77 J/m² for this one", "MgSe₂ ends, before relaxing and in one cell of its face, in Se₂, Mg₂ at 0.7 Å, Se₂ at 1.4 Å", "TiC ends, before relaxing and in one cell of its face, in TiC, TiC at 2.2 Å"], "other_endings": [], "bonding": "shortest distance across 2.08 Å (C–Se, the film's atom first); contacts within 1.17 times their covalent radii and 0.7 Å of both atoms' shortest: C–Se 1.2 per nm² at 2.08 Å, C–Mg 1.2 per nm² at 2.45 Å, Ti–Se 7.2 per nm² at 2.64–2.95 Å, Ti–Mg 2.4 per nm² at 3.06–3.29 Å", "structure": {"cell_A": [[6.441, 6.441, 0.0], [-6.441, 6.441, 0.0], [0.0, 0.0, 44.8]], "symbols": "Se Se Mg Mg Se Se Se Se Mg Mg Se Se Se Se Mg Mg Se Se Se Se Mg Mg Se Se Se Se Mg Mg Se Se Se Se Mg Mg Se Se Se Se Mg Mg Se Se Se Se Mg Mg Se Se Se Se Mg Mg Se Se Se Se Mg Mg Se Se Se Se Mg Mg Se Se Se Se Mg Mg Se Se Ti C Ti C Ti C Ti C Ti C Ti C Ti C Ti C Ti C Ti C Ti C Ti C Ti C Ti C Ti C Ti C Ti C Ti C Ti C Ti C Ti C Ti C Ti C Ti C Ti C Ti C Ti C Ti C Ti C Ti C Ti C Ti C Ti C Ti C Ti C Ti C Ti C Ti C Ti C Ti C Ti C Ti C Ti C Ti C Ti C Ti C Ti C Ti C Ti C Ti C Ti C Ti C Ti C Ti C", "substrate_atoms": 72, "positions_from_the_learned_potential_A": [[3.93, 4.03, 7.06], [-0.71, 7.25, 7.07], [-0.12, 3.25, 7.99], [-3.1, 6.47, 7.99], [2.53, 2.61, 8.39], [0.69, 5.83, 8.39], [3.93, 5.73, 10.42], [-0.71, 8.95, 10.42], [-6.41, 6.42, 11.01], [3.18, 3.2, 11.01], [-3.91, 7.13, 11.74], [0.69, 3.91, 11.74], [3.91, 3.91, 13.59], [-0.69, 7.13, 13.59], [0.0, 3.22, 14.27], [-3.22, 6.44, 14.27], [2.53, 2.53, 14.96], [0.69, 5.76, 14.96], [3.91, 5.76, 16.81], [-0.69, 8.98, 16.81], [0.0, 0.0, 17.49], [3.22, 3.22, 17.49], [-3.91, 7.13, 18.18], [0.69, 3.91, 18.18], [-2.53, 10.35, 20.1], [-0.63, 7.13, 20.04], [0.01, 3.24, 20.73], [-3.19, 6.51, 20.63], [2.55, 2.57, 21.53], [0.7, 5.79, 21.5], [3.76, 5.71, 23.58], [-0.65, 9.1, 23.56], [6.27, 6.57, 23.58], [-3.17, 9.44, 24.31], [-3.89, 6.86, 24.42], [0.75, 3.95, 24.93], [-2.51, 4.03, 7.06], [-0.71, 0.81, 7.07], [-0.12, 9.69, 7.99], [3.34, 6.47, 7.99], [2.53, 9.05, 8.39], [-5.75, 5.83, 8.39], [-2.51, 5.73, 10.42], [-0.71, 2.51, 10.42], [0.03, 6.42, 11.01], [3.18, 9.64, 11.01], [2.53, 7.13, 11.74], [0.69, 10.35, 11.74], [-2.53, 3.91, 13.59], [-0.69, 0.69, 13.59], [-0.0, 9.66, 14.27], [3.22, 6.44, 14.27], [2.53, 8.98, 14.96], [-5.76, 5.76, 14.96], [-2.53, 5.76, 16.81], [-0.69, 2.53, 16.81], [0.0, 6.44, 17.49], [-3.22, 3.22, 17.49], [2.53, 7.13, 18.18], [0.69, 10.35, 18.18], [-2.54, 3.91, 19.97], [5.72, 7.14, 19.95], [-0.02, 9.64, 20.7], [3.22, 6.42, 20.76], [2.53, 8.97, 21.34], [0.68, 12.19, 21.26], [-2.29, 5.8, 23.0], [-0.68, 2.54, 23.13], [-0.24, 6.6, 24.37], [-3.03, 3.37, 23.7], [2.36, 7.44, 24.56], [0.96, 10.77, 24.28], [-0.88, 6.59, 37.63], [-3.03, 6.59, 37.74], [-3.03, 6.59, 35.54], [-0.88, 6.59, 35.55], [-0.88, 6.59, 33.38], [-3.03, 6.59, 33.39], [-3.02, 6.59, 31.21], [-0.88, 6.59, 31.2], [-0.89, 6.59, 29.05], [-3.02, 6.59, 29.0], [-3.04, 6.58, 26.85], [-0.86, 6.59, 26.67], [1.27, 8.73, 37.63], [-0.88, 8.73, 37.74], [-0.88, 8.73, 35.54], [1.27, 8.73, 35.55], [1.27, 8.73, 33.38], [-0.88, 8.73, 33.39], [-0.88, 8.73, 31.22], [1.26, 8.73, 31.22], [1.27, 8.74, 29.07], [-0.89, 8.72, 29.02], [-0.89, 8.76, 26.92], [1.25, 8.74, 26.91], [-3.03, 4.44, 37.63], [1.27, 10.88, 37.74], [1.27, 10.88, 35.54], [-3.03, 4.44, 35.55], [-3.03, 4.44, 33.38], [1.27, 10.88, 33.39], [1.27, 10.88, 31.22], [-3.02, 4.44, 31.21], [-3.03, 4.44, 29.05], [1.27, 10.88, 29.04], [1.24, 10.86, 26.91], [-3.02, 4.42, 26.78], [1.27, 4.44, 37.63], [-0.88, 4.44, 37.74], [-0.88, 4.44, 35.54], [1.27, 4.44, 35.55], [1.27, 4.44, 33.38], [-0.88, 4.44, 33.39], [-0.88, 4.44, 31.22], [1.26, 4.44, 31.21], [1.25, 4.44, 29.05], [-0.88, 4.45, 29.01], [-0.92, 4.42, 26.92], [1.31, 4.49, 26.91], [3.41, 6.59, 37.63], [1.27, 6.59, 37.74], [1.27, 6.59, 35.54], [3.41, 6.59, 35.55], [3.41, 6.59, 33.38], [1.27, 6.59, 33.39], [1.26, 6.59, 31.22], [3.41, 6.59, 31.23], [3.41, 6.6, 29.12], [1.26, 6.59, 29.04], [1.31, 6.63, 26.96], [3.46, 6.56, 27.02], [-0.88, 2.29, 37.63], [3.41, 8.73, 37.74], [3.41, 8.73, 35.54], [-0.88, 2.29, 35.55], [-0.88, 2.29, 33.38], [3.42, 8.73, 33.39], [3.41, 8.74, 31.23], [-0.88, 2.3, 31.22], [-0.89, 2.3, 29.08], [3.41, 8.74, 29.05], [3.43, 8.7, 26.95], [-0.92, 2.26, 26.91], [-3.03, 8.73, 37.63], [1.27, 2.29, 37.74], [1.27, 2.29, 35.54], [-3.03, 8.73, 35.55], [-3.03, 8.73, 33.38], [1.27, 2.29, 33.39], [1.27, 2.3, 31.22], [-3.03, 8.73, 31.21], [-3.03, 8.72, 29.04], [1.27, 2.3, 29.03], [1.24, 2.27, 26.95], [-3.03, 8.79, 26.79], [-0.88, 10.88, 37.63], [3.41, 4.44, 37.74], [3.41, 4.44, 35.54], [-0.88, 10.88, 35.55], [-0.88, 10.88, 33.38], [3.42, 4.44, 33.39], [3.41, 4.43, 31.23], [-0.88, 10.87, 31.23], [-0.86, 10.87, 29.09], [3.41, 4.43, 29.08], [3.47, 4.47, 27.03], [-0.89, 10.88, 26.93], [-5.17, 6.59, 37.63], [5.56, 6.59, 37.74], [5.56, 6.59, 35.54], [-5.17, 6.59, 35.55], [-5.17, 6.59, 33.38], [5.56, 6.59, 33.39], [5.57, 6.59, 31.23], [-5.17, 6.59, 31.22], [-5.16, 6.58, 29.07], [5.57, 6.59, 29.1], [5.55, 6.58, 27.06], [-5.2, 6.6, 26.88]], "relaxed_positions_A": [[3.93, 4.03, 7.06], [-0.71, 7.25, 7.07], [-0.12, 3.25, 7.99], [-3.1, 6.47, 7.99], [2.53, 2.61, 8.39], [0.69, 5.83, 8.39], [3.93, 5.73, 10.42], [-0.71, 8.95, 10.42], [-6.41, 6.42, 11.01], [3.18, 3.2, 11.01], [-3.91, 7.13, 11.74], [0.69, 3.91, 11.74], [3.91, 3.91, 13.59], [-0.69, 7.13, 13.59], [0.0, 3.22, 14.27], [-3.22, 6.44, 14.27], [2.53, 2.53, 14.96], [0.69, 5.76, 14.96], [3.91, 5.76, 16.81], [-0.69, 8.98, 16.81], [0.0, 0.0, 17.49], [3.22, 3.22, 17.49], [-3.91, 7.13, 18.18], [0.69, 3.91, 18.18], [-2.53, 10.35, 20.08], [-0.63, 7.12, 20.04], [-0.01, 3.23, 20.74], [-3.18, 6.48, 20.64], [2.55, 2.55, 21.49], [0.7, 5.77, 21.49], [3.78, 5.74, 23.58], [-0.67, 9.08, 23.52], [6.33, 6.58, 23.53], [-3.21, 9.49, 24.13], [-3.9, 6.92, 24.46], [0.8, 4.02, 25.02], [-2.51, 4.03, 7.06], [-0.71, 0.81, 7.07], [-0.12, 9.69, 7.99], [3.34, 6.47, 7.99], [2.53, 9.05, 8.39], [-5.75, 5.83, 8.39], [-2.51, 5.73, 10.42], [-0.71, 2.51, 10.42], [0.03, 6.42, 11.01], [3.18, 9.64, 11.01], [2.53, 7.13, 11.74], [0.69, 10.35, 11.74], [-2.53, 3.91, 13.59], [-0.69, 0.69, 13.59], [0.0, 9.66, 14.27], [3.22, 6.44, 14.27], [2.53, 8.98, 14.96], [-5.76, 5.76, 14.96], [-2.53, 5.76, 16.81], [-0.69, 2.53, 16.81], [0.0, 6.44, 17.49], [-3.22, 3.22, 17.49], [2.53, 7.13, 18.18], [0.69, 10.35, 18.18], [-2.54, 3.91, 19.96], [5.72, 7.14, 19.94], [-0.03, 9.63, 20.7], [3.22, 6.41, 20.76], [2.51, 8.96, 21.28], [0.69, 12.19, 21.24], [-2.33, 5.8, 23.04], [-0.68, 2.55, 23.16], [-0.25, 6.58, 24.38], [-3.08, 3.34, 23.61], [2.38, 7.45, 24.57], [0.91, 10.74, 24.28], [-0.88, 6.59, 37.71], [-3.02, 6.59, 37.81], [-3.02, 6.59, 35.61], [-0.88, 6.59, 35.63], [-0.88, 6.59, 33.46], [-3.02, 6.59, 33.47], [-3.02, 6.59, 31.3], [-0.88, 6.59, 31.27], [-0.88, 6.59, 29.13], [-3.02, 6.59, 29.09], [-3.03, 6.59, 26.93], [-0.86, 6.6, 26.75], [1.27, 8.74, 37.71], [-0.88, 8.74, 37.81], [-0.88, 8.74, 35.61], [1.27, 8.74, 35.63], [1.27, 8.74, 33.46], [-0.88, 8.74, 33.47], [-0.88, 8.73, 31.3], [1.27, 8.74, 31.29], [1.27, 8.73, 29.13], [-0.88, 8.72, 29.1], [-0.88, 8.75, 27.01], [1.26, 8.75, 26.98], [-3.02, 4.44, 37.71], [1.27, 10.88, 37.81], [1.27, 10.88, 35.61], [-3.02, 4.44, 35.63], [-3.02, 4.44, 33.46], [1.27, 10.88, 33.47], [1.27, 10.88, 31.3], [-3.02, 4.44, 31.28], [-3.03, 4.45, 29.12], [1.28, 10.89, 29.12], [1.25, 10.86, 26.97], [-3.02, 4.42, 26.89], [1.27, 4.44, 37.71], [-0.88, 4.44, 37.81], [-0.88, 4.44, 35.61], [1.27, 4.44, 35.63], [1.27, 4.44, 33.46], [-0.88, 4.44, 33.47], [-0.88, 4.44, 31.29], [1.27, 4.44, 31.29], [1.26, 4.44, 29.12], [-0.88, 4.45, 29.1], [-0.91, 4.42, 26.99], [1.31, 4.49, 26.98], [3.42, 6.59, 37.71], [1.27, 6.59, 37.81], [1.27, 6.59, 35.61], [3.42, 6.59, 35.63], [3.42, 6.59, 33.46], [1.27, 6.59, 33.47], [1.27, 6.58, 31.3], [3.42, 6.59, 31.3], [3.42, 6.6, 29.17], [1.27, 6.59, 29.12], [1.31, 6.62, 27.02], [3.47, 6.56, 27.07], [-0.88, 2.29, 37.71], [3.42, 8.74, 37.81], [3.42, 8.74, 35.61], [-0.88, 2.29, 35.63], [-0.88, 2.3, 33.46], [3.42, 8.74, 33.47], [3.42, 8.74, 31.3], [-0.88, 2.3, 31.29], [-0.88, 2.3, 29.15], [3.41, 8.74, 29.13], [3.43, 8.71, 27.02], [-0.91, 2.26, 26.98], [-3.02, 8.74, 37.71], [1.27, 2.29, 37.81], [1.27, 2.3, 35.61], [-3.02, 8.74, 35.63], [-3.02, 8.74, 33.46], [1.27, 2.29, 33.47], [1.27, 2.3, 31.29], [-3.02, 8.73, 31.28], [-3.02, 8.73, 29.13], [1.27, 2.3, 29.12], [1.25, 2.27, 27.02], [-3.02, 8.78, 26.88], [-0.88, 10.88, 37.71], [3.42, 4.44, 37.81], [3.42, 4.44, 35.61], [-0.88, 10.88, 35.63], [-0.88, 10.88, 33.46], [3.42, 4.44, 33.47], [3.42, 4.44, 31.3], [-0.87, 10.88, 31.3], [-0.86, 10.88, 29.16], [3.42, 4.43, 29.14], [3.47, 4.46, 27.09], [-0.89, 10.88, 27.0], [-5.17, 6.59, 37.71], [5.56, 6.59, 37.81], [5.56, 6.59, 35.61], [-5.17, 6.59, 35.63], [-5.17, 6.59, 33.46], [5.57, 6.59, 33.47], [5.57, 6.59, 31.3], [-5.16, 6.59, 31.29], [-5.16, 6.58, 29.14], [5.58, 6.59, 29.16], [5.56, 6.58, 27.11], [-5.2, 6.61, 26.96]], "largest_force_eV_per_A": 0.072}, "notes_on_the_results": {"known_limit": "Against measurements of liquid metals on crystals with a gap, this method's works of separation did worse than predicting no change. They are those of ideal, clean faces, and can be many times the measured ones, above all on diamond, SiC and nitrides. "}, "run_times": ["structure search with the learned potential PET-MAD and D3 (180 atoms): 197 s on 16 vCPUs (AMD EPYC).", "r²SCAN+rVV10 potentials and edges of a bulk crystal in our DFT code (12 atoms): 12 s on 16 vCPUs (Intel Xeon).", "HSE06 band edges of a bulk crystal in our DFT code (12 atoms): 14 s on 16 vCPUs (AMD EPYC).", "r²SCAN+rVV10 relaxation of a slab in our DFT code, 3 runs (72 to 180 atoms): 31 to 330 s each on 16 vCPUs (AMD EPYC).", "r²SCAN+rVV10 single point of a slab in our DFT code, 3 runs (72 to 180 atoms): 93 to 672 s each on 16 vCPUs (AMD EPYC)."]}